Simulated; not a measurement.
{"series": "Clusters of 6 atoms on Ru(0001), with a quarter layer of O in hcp hollows (2×2)", "what_changes": "the metal", "about": "These values are gathered from the members' own records, and the series may have further members that aren't given here. A pair of members is compared in the methods that have both. The methods disagree on it if two put it in opposite orders, each by more than any stated margin, and it's otherwise too close to tell if one is within that margin. Signs are counted likewise. A percentage is null where the mean size is within the margin. Agreement between methods doesn't show that they're right.", "quantities": [{"quantity": "heaped less flat, for the whole cluster (positive if flat is lower), in eV", "methods_and_checks": ["Slab DFT in our DFT code, on the lowest flat and heaped clusters that a search with learned potentials and DFT found. Each semilocal method relaxed those, and any hybrid's or VASP's values are single points. A positive binding is a gain. One that breaks or much stretches a bond of the slab counts as reacted, and is used only where no other was found, or where most clusters react. A cluster is heaped if an atom sits on top of others, or stands over 1.2 Å above one and clearly further from the slab, so an upright one counts. Any other is called flat, and can be tilted, puckered or even three-dimensional. Either may be a saddle. This method missed our own marks against measurements. In r²SCAN+rVV10, dimers' binding on metals had a median error of 47% (0.09 eV; always guessing the measured median gives 34%), too strong in 6 of 14, with the right sign in 10 of 11 changes over 0.1 eV. Lone atoms' binding, nearly all on metals, had a median error of 26% (0.53 eV; always guessing the measured median gives 15%), too strong in 21 of 26, with the right sign in 48 of 62 changes over 0.1 eV. Whether the flat cluster of six is the lower gave the observed wetting in 50 of 59 pairs, and wrongly said 'wets' in 9 and 'does not wet' in 0, while guessing that metals alone are wetted gets 50. No nitride, silica or passivated face was among these. The search can miss a form's lowest cluster, and the slab, its mesh or a sheet's cell can be too small. A search of twice the effort from another seed, on 25 random pairs whose surface mostly stays intact, ended over 0.1 eV lower for 8 of 129 structures and as much higher for 1 (by at most 1.2 eV, or 11% of that one's binding against free atoms). It found 6 forms that the first hadn't, and missed 3. With a denser mesh (and a metal one layer thicker) or a wider sheet, the binding per atom of 12 clusters of four against free atoms moved by at most 0.09 eV (2%). Heaped less flat moved by at most 0.11 eV (10% of its mean size), but for one case whose new search missed the lowest heap, by 2.0 eV."], "members": [{"member": "Ag", "note": "Its own record lists doubts.", "r²SCAN+rVV10": 0.29, "RPBE": -0.15, "PBEsol": 0.2}, {"member": "Al", "note": "A reacted structure lies 5.2 eV lower in r²SCAN+rVV10. Its own record lists doubts.", "r²SCAN+rVV10": 1.1, "PBEsol": 1.22}, {"member": "Au", "note": "Its own record lists doubts.", "r²SCAN+rVV10": 0.34, "RPBE": -0.09, "PBEsol": 0.21}, {"member": "Bi", "note": "Its flat form's atoms differ in height by 1.1 Å, so that form isn't a level layer. Its own record lists doubts.", "r²SCAN+rVV10": -0.04, "RPBE": -0.11, "PBEsol": -0.27}, {"member": "Cu", "note": "Its own record lists doubts.", "r²SCAN+rVV10": 0.8}, {"member": "In", "note": "Its own record lists doubts.", "r²SCAN+rVV10": 0.77, "PBEsol": 0.74}, {"member": "Mg", "note": "A reacted structure lies 5.4 eV lower in r²SCAN+rVV10. Its own record lists doubts.", "r²SCAN+rVV10": 1.82, "PBEsol": 1.94}, {"member": "Mn", "note": "A reacted structure lies 5.5 eV lower in r²SCAN+rVV10. Its own record lists doubts.", "r²SCAN+rVV10": 0.9, "PBEsol": 0.46}, {"member": "Mo", "note": "A reacted structure lies 8.6 eV lower in r²SCAN+rVV10. Its own record lists doubts.", "r²SCAN+rVV10": 0.77}, {"member": "Ni", "note": "A reacted structure lies 0.8 eV lower in r²SCAN+rVV10. Its own record lists doubts.", "r²SCAN+rVV10": 0.77, "RPBE": 0.55}, {"member": "Pd", "note": "A reacted structure lies 0.9 eV lower in r²SCAN+rVV10. Its own record lists doubts.", "r²SCAN+rVV10": 0.89, "RPBE": 0.49, "PBEsol": 0.79}, {"member": "Pt", "note": "A reacted structure lies 0.6 eV lower in r²SCAN+rVV10. Its own record lists doubts.", "r²SCAN+rVV10": 0.6, "RPBE": 0.13, "PBEsol": 0.61}, {"member": "Rh", "note": "A reacted structure lies 1.1 eV lower in r²SCAN+rVV10. Its own record lists doubts.", "r²SCAN+rVV10": 1.22, "RPBE": 0.91, "PBEsol": 1.2}, {"member": "Sn", "note": "Its own record lists doubts.", "r²SCAN+rVV10": 0.95, "RPBE": 0.73, "PBEsol": 0.99}, {"member": "Zn", "note": "A reacted structure lies 0.7 eV lower in r²SCAN+rVV10. Its own record lists doubts.", "r²SCAN+rVV10": 0.57, "RPBE": 0.42, "PBEsol": 0.55}], "agreement": {"margin": 0.05, "PBEsol against r²SCAN+rVV10": {"on_each_member's_sign": {"agree": 11, "disagree": 0, "too_close_to_tell": 1}, "on_each_pair's_order": {"agree": 57, "disagree": 3, "too_close_to_tell": 6}, "mean_difference": -0.0642, "mean_absolute_difference_as_percent_of_the_mean_size": 14.2, "mean_absolute_difference_in_changes_between_members_as_percent_of_their_mean_size": 30.4}, "RPBE against r²SCAN+rVV10": {"on_each_member's_sign": {"agree": 6, "disagree": 2, "too_close_to_tell": 1}, "on_each_pair's_order": {"agree": 31, "disagree": 1, "too_close_to_tell": 4}, "mean_difference": -0.301, "mean_absolute_difference_as_percent_of_the_mean_size": 47.8, "mean_absolute_difference_in_changes_between_members_as_percent_of_their_mean_size": 36.9}}}, {"quantity": "binding per atom, against lone adatoms, in eV", "methods_and_checks": ["Slab DFT in our DFT code, on the lowest flat and heaped clusters that a search with learned potentials and DFT found. Each semilocal method relaxed those, and any hybrid's or VASP's values are single points. A positive binding is a gain. One that breaks or much stretches a bond of the slab counts as reacted, and is used only where no other was found, or where most clusters react. A cluster is heaped if an atom sits on top of others, or stands over 1.2 Å above one and clearly further from the slab, so an upright one counts. Any other is called flat, and can be tilted, puckered or even three-dimensional. Either may be a saddle. This method missed our own marks against measurements. In r²SCAN+rVV10, dimers' binding on metals had a median error of 47% (0.09 eV; always guessing the measured median gives 34%), too strong in 6 of 14, with the right sign in 10 of 11 changes over 0.1 eV. Lone atoms' binding, nearly all on metals, had a median error of 26% (0.53 eV; always guessing the measured median gives 15%), too strong in 21 of 26, with the right sign in 48 of 62 changes over 0.1 eV. Whether the flat cluster of six is the lower gave the observed wetting in 50 of 59 pairs, and wrongly said 'wets' in 9 and 'does not wet' in 0, while guessing that metals alone are wetted gets 50. No nitride, silica or passivated face was among these. The search can miss a form's lowest cluster, and the slab, its mesh or a sheet's cell can be too small. A search of twice the effort from another seed, on 25 random pairs whose surface mostly stays intact, ended over 0.1 eV lower for 8 of 129 structures and as much higher for 1 (by at most 1.2 eV, or 11% of that one's binding against free atoms). It found 6 forms that the first hadn't, and missed 3. With a denser mesh (and a metal one layer thicker) or a wider sheet, the binding per atom of 12 clusters of four against free atoms moved by at most 0.09 eV (2%). Heaped less flat moved by at most 0.11 eV (10% of its mean size), but for one case whose new search missed the lowest heap, by 2.0 eV."], "members": [{"member": "Ag", "note": "Its own record lists doubts.", "r²SCAN+rVV10": 0.2, "RPBE": 0.04, "PBEsol": 0.17}, {"member": "Al", "note": "A reacted structure lies 5.2 eV lower in r²SCAN+rVV10. Its own record lists doubts.", "r²SCAN+rVV10": 0.17, "PBEsol": 0.19}, {"member": "Au", "note": "Its own record lists doubts.", "r²SCAN+rVV10": 0.22, "RPBE": 0.06, "PBEsol": 0.22}, {"member": "Bi", "note": "Its flat form's atoms differ in height by 1.1 Å, so that form isn't a level layer. Its own record lists doubts.", "r²SCAN+rVV10": -0.48, "RPBE": -0.49, "PBEsol": -0.46}, {"member": "Cu", "note": "Its own record lists doubts.", "r²SCAN+rVV10": 0.45}, {"member": "In", "note": "Its own record lists doubts.", "r²SCAN+rVV10": 0.09, "PBEsol": 0.12}, {"member": "Mg", "note": "A reacted structure lies 5.4 eV lower in r²SCAN+rVV10. Its own record lists doubts.", "r²SCAN+rVV10": -0.05, "PBEsol": -0.05}, {"member": "Mn", "note": "A reacted structure lies 5.5 eV lower in r²SCAN+rVV10. Its own record lists doubts.", "r²SCAN+rVV10": 0.17, "RPBE": 0.26, "PBEsol": 0.36}, {"member": "Mo", "note": "A reacted structure lies 8.6 eV lower in r²SCAN+rVV10. Its own record lists doubts.", "r²SCAN+rVV10": 0.81}, {"member": "Ni", "note": "A reacted structure lies 0.8 eV lower in r²SCAN+rVV10. Its own record lists doubts.", "r²SCAN+rVV10": 0.65, "RPBE": 0.44}, {"member": "Pd", "note": "A reacted structure lies 0.9 eV lower in r²SCAN+rVV10. Its own record lists doubts.", "r²SCAN+rVV10": 0.23, "RPBE": 0.06, "PBEsol": 0.25}, {"member": "Pt", "note": "A reacted structure lies 0.6 eV lower in r²SCAN+rVV10. Its own record lists doubts.", "r²SCAN+rVV10": 0.43, "RPBE": 0.24, "PBEsol": 0.49}, {"member": "Rh", "note": "A reacted structure lies 1.1 eV lower in r²SCAN+rVV10. Its own record lists doubts.", "r²SCAN+rVV10": 0.73, "RPBE": 0.6, "PBEsol": 0.78}, {"member": "Sn", "note": "Its own record lists doubts.", "r²SCAN+rVV10": 0.0, "RPBE": -0.12, "PBEsol": 0.02}, {"member": "Zn", "note": "A reacted structure lies 0.7 eV lower in r²SCAN+rVV10. Its own record lists doubts.", "r²SCAN+rVV10": 0.29, "RPBE": 0.14, "PBEsol": 0.24}], "agreement": {"margin": 0.04, "PBEsol against r²SCAN+rVV10": {"on_each_member's_sign": {"agree": 11, "disagree": 0, "too_close_to_tell": 1}, "on_each_pair's_order": {"agree": 54, "disagree": 3, "too_close_to_tell": 9}, "mean_difference": 0.0275, "mean_absolute_difference_as_percent_of_the_mean_size": 16.0, "mean_absolute_difference_in_changes_between_members_as_percent_of_their_mean_size": 19.2}, "RPBE against r²SCAN+rVV10": {"on_each_member's_sign": {"agree": 8, "disagree": 0, "too_close_to_tell": 2}, "on_each_pair's_order": {"agree": 37, "disagree": 3, "too_close_to_tell": 5}, "mean_difference": -0.121, "mean_absolute_difference_as_percent_of_the_mean_size": 40.9, "mean_absolute_difference_in_changes_between_members_as_percent_of_their_mean_size": 25.3}}}, {"quantity": "energy per atom over the bulk metal, in eV", "methods_and_checks": ["Slab DFT in our DFT code, on the lowest flat and heaped clusters that a search with learned potentials and DFT found. Each semilocal method relaxed those, and any hybrid's or VASP's values are single points. A positive binding is a gain. One that breaks or much stretches a bond of the slab counts as reacted, and is used only where no other was found, or where most clusters react. A cluster is heaped if an atom sits on top of others, or stands over 1.2 Å above one and clearly further from the slab, so an upright one counts. Any other is called flat, and can be tilted, puckered or even three-dimensional. Either may be a saddle. This method missed our own marks against measurements. In r²SCAN+rVV10, dimers' binding on metals had a median error of 47% (0.09 eV; always guessing the measured median gives 34%), too strong in 6 of 14, with the right sign in 10 of 11 changes over 0.1 eV. Lone atoms' binding, nearly all on metals, had a median error of 26% (0.53 eV; always guessing the measured median gives 15%), too strong in 21 of 26, with the right sign in 48 of 62 changes over 0.1 eV. Whether the flat cluster of six is the lower gave the observed wetting in 50 of 59 pairs, and wrongly said 'wets' in 9 and 'does not wet' in 0, while guessing that metals alone are wetted gets 50. No nitride, silica or passivated face was among these. The search can miss a form's lowest cluster, and the slab, its mesh or a sheet's cell can be too small. A search of twice the effort from another seed, on 25 random pairs whose surface mostly stays intact, ended over 0.1 eV lower for 8 of 129 structures and as much higher for 1 (by at most 1.2 eV, or 11% of that one's binding against free atoms). It found 6 forms that the first hadn't, and missed 3. With a denser mesh (and a metal one layer thicker) or a wider sheet, the binding per atom of 12 clusters of four against free atoms moved by at most 0.09 eV (2%). Heaped less flat moved by at most 0.11 eV (10% of its mean size), but for one case whose new search missed the lowest heap, by 2.0 eV."], "members": [{"member": "Ag", "note": "Its own record lists doubts.", "r²SCAN+rVV10": 0.4, "RPBE": 0.29, "PBEsol": 0.4}, {"member": "Al", "note": "A reacted structure lies 5.2 eV lower in r²SCAN+rVV10. Its own record lists doubts.", "r²SCAN+rVV10": -0.54, "PBEsol": -0.49}, {"member": "Au", "note": "Its own record lists doubts.", "r²SCAN+rVV10": 0.38, "RPBE": 0.26, "PBEsol": 0.38}, {"member": "Cu", "note": "Its own record lists doubts.", "r²SCAN+rVV10": 0.53}, {"member": "Mg", "note": "A reacted structure lies 5.4 eV lower in r²SCAN+rVV10. Its own record lists doubts.", "r²SCAN+rVV10": -0.65, "PBEsol": -0.59}, {"member": "Mo", "note": "A reacted structure lies 8.6 eV lower in r²SCAN+rVV10. Its own record lists doubts.", "r²SCAN+rVV10": 1.47}, {"member": "Ni", "note": "A reacted structure lies 0.8 eV lower in r²SCAN+rVV10. Its own record lists doubts.", "r²SCAN+rVV10": 0.74, "RPBE": 0.67}, {"member": "Pd", "note": "A reacted structure lies 0.9 eV lower in r²SCAN+rVV10. Its own record lists doubts.", "r²SCAN+rVV10": 0.52, "RPBE": 0.4, "PBEsol": 0.52}, {"member": "Pt", "note": "A reacted structure lies 0.6 eV lower in r²SCAN+rVV10. Its own record lists doubts.", "r²SCAN+rVV10": 0.78, "RPBE": 0.67, "PBEsol": 0.79}, {"member": "Rh", "note": "A reacted structure lies 1.1 eV lower in r²SCAN+rVV10. Its own record lists doubts.", "r²SCAN+rVV10": 1.0, "RPBE": 0.9, "PBEsol": 1.03}, {"member": "Zn", "note": "A reacted structure lies 0.7 eV lower in r²SCAN+rVV10. Its own record lists doubts.", "r²SCAN+rVV10": -0.08, "RPBE": -0.06, "PBEsol": -0.08}], "agreement": {"margin": 0.04, "PBEsol against r²SCAN+rVV10": {"on_each_member's_sign": {"agree": 8, "disagree": 0}, "on_each_pair's_order": {"agree": 27, "disagree": 0, "too_close_to_tell": 1}, "mean_difference": 0.0188, "mean_absolute_difference_as_percent_of_the_mean_size": 3.4, "mean_absolute_difference_in_changes_between_members_as_percent_of_their_mean_size": 3.9}, "RPBE against r²SCAN+rVV10": {"on_each_member's_sign": {"agree": 7, "disagree": 0}, "on_each_pair's_order": {"agree": 19, "disagree": 0, "too_close_to_tell": 2}, "mean_difference": -0.0871, "mean_absolute_difference_as_percent_of_the_mean_size": 16.7, "mean_absolute_difference_in_changes_between_members_as_percent_of_their_mean_size": 12.1}}}]}